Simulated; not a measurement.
{"film": "amorphous In–Ga–Zn oxide (In:Ga:Zn = 1:2:1)", "defect": "one F in place of an O", "series": "F atoms in place of O in amorphous In–Ga–Zn oxide (In:Ga:Zn = 1:2:1), from site to site", "method": "Plane-wave PAW DFT in our DFT code, at the one k-point (¼, ¼, ¼) and at the film's own fixed lattice. r²SCAN found the structures, with the middle of a smooth cutoff at 330 eV in the searches and then at 540 eV. HSE06, DD-PBE0 and HISS are single points at those structures, at 510 eV. DD-PBE0 has 1/ε∞ = 0.287 of exact exchange, by the film's calculated ε∞, and HISS is a double range-separated hybrid. An even number of electrons was relaxed without spin, and then tested for a lower magnetic state in r²SCAN, but not in the hybrids. \"HSE06, relaxed\" is no single point, but has each structure converged again in HSE06. At each charge DFT relaxed starting structures about the site. Where a first round of those gave a form of the wanted sort, with an even number of electrons, a learned potential proposed more. The lowest form of that sort was taken, which needn't be the lowest in the cell. Where hops were searched, it then settled, step by step, into any lower minimum that it reaches with its charge kept, either over less than 0.2 eV or, if that minimum is no hop away, by a way no higher than its lowest hop. The film wasn't annealed about it. At +1 it's the ion F⁻ at the chosen O's site, or within 2.5 Å of it. At −1, r²SCAN searched for a form that traps two further electrons on metals, of which one lies within 4.2 Å of that site or of the ion. Where there is none, or the level (+1/−1) lies over the conduction edge, it's a shallow donor as far as this search shows, and any such trap is at most metastable. Its starts had the ion at or beside its site, so that form and level are for an ion that has had no time to diffuse away. Parting into a neutral vacancy and a distant ion is often lower, and is estimated apart, where both were calculated. That adds the vacancy's formation energy to that of the added ion that is its cell's lowest in r²SCAN, with no interaction or barrier. Charge 0 wasn't searched, since all three traps of one electron that we tested gave it to the band in a larger cell. A hop moves the defect by over 1.5 Å, or changes which anions are bonded to each other. It keeps its charge all the way, and in r²SCAN has a barrier back of at least 0.15 eV. Ways on which the charge leaves for a band weren't aimed at, and don't count. A move of under 2.5 Å counts only if the ion both loses a metal and gains one. Changing places with an O was hardly searched. A hop may only cross the void that it's in, and leaving that can take several times as much, so the lowest doesn't show how mobile it is. Its hops were aimed at places between the film's atoms. Most leave its own site vacant, though an O may move in. Those by way of a second vacancy, which may be far lower, weren't searched. A hop's barrier is r²SCAN's highest saddle over the start, with no zero-point energy or correction for images. Where it has several, those within 0.1 eV of that one were tested too, and some lower ones, as where its prefactor is large. Its rate adds the waiting time over any of them that lengthens the wait by a quarter or more in some method. An untested one may still be the slowest. A rate is along that one way, and counts no time in any minimum but the start. A hop's end may fall further. A single hop may be undone, so these aren't the activation energies of diffusion. Climbing-image nudged elastic bands (NEBs) ran towards the likeliest neighbouring minima. A saddle was sought at each hump, and any that converged was relaxed down both sides, until saddles, or NEBs with no hump, joined the two ends, or a few rounds had run. The lowest hops found are given, with each sort of end in turn. Rates are from harmonic transition-state theory with quantum modes and no thermal expansion, times Skodje and Truhlar's tunnelling factor for a parabolic barrier. A prefactor is one saddle's rate divided by exp(−barrier/kT), so it includes the zero-point energy, which the barrier leaves out. Every method's rate has r²SCAN's prefactor, in which any other mode within 15 cm⁻¹ of zero counts as 15. The modes are the whole cell's, at the lower cutoff. Structures and charges are r²SCAN's. A way that was still unjoined after a few rounds of NEBs was dropped, unless those put it under every joined hop, in which case more were run. In, Ga and Zn count as bonded to O, F or N within 2.65, 2.35 and 2.5 Å, and to Cl within 0.35 more. Two anions are bonded within 2.1 Å, or 2.3 with Cl. A metal's count of O leaves out an added O₂. Its bond to O is broken or made if it passes that length by 0.15 Å on both sides.", "film's_making": "The film is modelled by 8 cubic, periodic and stoichiometric cells of 171 atoms, with no surface and no hydrogen of their own. A learned potential cooled each from a melt, at 10 K/ps from 1,900 to 700 K, at no pressure. r²SCAN relaxed the cells to zero pressure, though a cube keeps a shear stress of about 1 GPa, and aged them: it put a vacancy (neutral, and +2) or a proton at each O, or a hydride beside each metal atom, relaxed, undid that and relaxed again, and kept any form that was over 0.04 eV lower with no O–O or metal–metal bond. A wider search can still find lower ones. A sputtered or ALD film isn't made so, and its structure may differ.", "known_errors": "At 14 sites of seven such defects in two compositions, r²SCAN's search was repeated with about twice the starts and paths. Two, of F and Cl in an O's place, found lower starts and hadn't ended. Of the others' 14 lowest barriers, eight stayed within 0.05 eV, and six fell, by 3 to 23%, so a lower hop is often missed. Converged again in cells four times as large, in r²SCAN at the lower cutoff, 13 barriers moved by 0.06 eV (root mean square; 4% of their mean), and one of them by about 20%. Another, which moves 26 atoms, didn't converge there. At the same structures, 94 r²SCAN barriers, none of them O₂'s, differed in VASP by 0.05 eV (root mean square; 4% of their mean), and the oxide ion's by 9%. Against the RPA at the same structures, 131 barriers of F, Cl, N₂ and the oxide ion differed by 8% in r²SCAN, 4% in HSE06, 5% in DD-PBE0 and 14% in HISS (root mean squares, over their mean of 1.3 eV). These defects' prefactors weren't tested, and nor was the harmonic approximation.", "lab_check": "We know of no measured barrier or rate that is surely this defect's, so these values are unchecked.", "cell": {"atoms": "In18 Ga36 Zn18 O99", "side_Å": 12.81, "film's_density_g/cm³": 5.66}, "site": "cell 7, site 97 (InGa2), an O that was chosen at random, apart from its cell's others", "charges": [{"charge": "+1", "start": {"it_is": "a fluoride ion", "its_anions": [{"atom": "F", "its_metals_(and_how_many_O_each_has)": "Ga at 1.95 Å (4 O), Ga at 2.05 Å (3 O), In at 2.46 Å (6 O)", "Bader_charge_e": -0.81}]}, "search": "18 relaxations at neighbouring places, 23 NEBs and 22 saddles, some of which may be the same", "hops": [{"hop": "F moves to another place", "its_move_Å": 3.08, "its_metals": {"kept": "none", "lost": "InGa2", "gained": "InGaZn"}, "from_its_site_at_the_start_and_the_end_Å": [0.1, 3.1], "an_O_ends_within_1_Å_of_where_it_was": false, "saddles_on_the_way": 2, "film's_change": {"furthest_move": "F by 3.08 Å", "move_over_0.5_Å": "1 F, 2 Ga and 1 O", "bonds_broken": "1 In–O", "bonds_made": "1 In–O, 3 Ga–O and 1 Zn–O"}, "saddle": {"its_unstable_mode_moves_most": "F", "its_anions": [{"atom": "F", "its_metals_(and_how_many_O_each_has)": "Zn at 1.93 Å (3 O), Zn at 2.25 Å (4 O)", "Bader_charge_e": -0.8}], "atoms_within_3.5_Å_of_the_moving_F_xyz": "F 0.00 0.00 0.00; Zn 0.19 1.82 -0.61; Zn -0.32 -1.17 1.89; O 0.27 -2.41 0.31; O 0.75 -0.49 -2.43; In 1.75 -1.73 -1.08; O -0.83 0.63 2.54; O -1.47 2.43 0.19; O 1.36 2.37 0.89; Ga -1.21 -0.56 -2.58; Ga -2.06 1.80 1.80; O 2.28 -0.51 2.39; O -1.56 1.25 -2.69; Ga 2.08 1.34 2.27; O -1.27 -2.37 -2.09", "imaginary_wavenumber_cm⁻¹": 109}, "end": {"it_is": "a fluoride ion", "its_anions": [{"atom": "F", "its_metals_(and_how_many_O_each_has)": "Ga at 2.05 Å (4 O), Zn at 2.07 Å (3 O), In at 2.40 Å (5 O)", "Bader_charge_e": -0.79}]}, "end_over_the_start_eV": {"r²SCAN": 0.8, "HSE06": 0.8, "DD-PBE0": 0.83, "HISS": 0.96, "HSE06, relaxed": 0.79}, "barrier_eV": {"r²SCAN": 1.2, "HSE06": 1.17, "DD-PBE0": 1.19, "HISS": 1.32, "HSE06, relaxed": 1.16}, "barrier's_range_across_methods": {"eV": 0.16, "percent_of_their_mean": 13}, "zero-point_change_eV": -0.04, "rates": {"100 °C": {"prefactor_THz": 42.0, "log10_of_the_rate_per_second": {"r²SCAN": -2.6, "HSE06": -2.1, "DD-PBE0": -2.5, "HISS": -4.2, "HSE06, relaxed": -2.0}, "range_in_decades": 2.2}, "250 °C": {"prefactor_THz": 37.0, "log10_of_the_rate_per_second": {"r²SCAN": 2.0, "HSE06": 2.3, "DD-PBE0": 2.1, "HISS": 0.9, "HSE06, relaxed": 2.4}, "range_in_decades": 1.5}, "400 °C": {"prefactor_THz": 35.0, "log10_of_the_rate_per_second": {"r²SCAN": 4.5, "HSE06": 4.8, "DD-PBE0": 4.6, "HISS": 3.7, "HSE06, relaxed": 4.9}, "range_in_decades": 1.2}}}], "barriers_of_the_other_hops_that_were_found,_in_r²SCAN_at_the_lower_cutoff_eV": [1.51, 1.75, 2.08, 3.55]}], "note_on_the_runs": "A run of rough relaxations has up to four, with the time of all and the steps of the longest.", "run_times": ["rough r²SCAN relaxations of a search, in our DFT code, 5 runs (171 atoms): 497 to 1,146 s each on 4 vCPUs (Intel Xeon).", "rough r²SCAN bands, with their saddles and descents, in our DFT code, 23 runs (171 atoms): 157 to 5,651 s each on 4 vCPUs (AMD EPYC, AMD EPYC 9755, Intel Xeon).", "r²SCAN saddle search and single point, in our DFT code (171 atoms): 304 s on 8 vCPUs (AMD EPYC 9755).", "single points in HSE06, DD-PBE0, HISS, with the search for lower states, in our DFT code, 2 runs (171 atoms): 40 to 51 s each on one H100.", "HSE06 saddle search and single point, in our DFT code (171 atoms): 30 s on one H100.", "r²SCAN relaxation and single point, in our DFT code (171 atoms): 281 s on 8 vCPUs (AMD EPYC 9755).", "HSE06 relaxation and single point, in our DFT code (171 atoms): 23 s on one H100.", "the whole cell's rough r²SCAN force constants, by finite differences, in our DFT code, 2 runs (171 atoms): 203 to 206 s each on one H100."]}